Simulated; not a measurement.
{"series": "Adsorption of AlMe3 on monoclinic HfO₂(001), beyond DFT", "what_changes": "how the surface is ended", "about": "These values are gathered from the members' own records, and the series may have further members that aren't given here. A pair of members is compared in the methods that have both. The methods disagree on it if two put it in opposite orders, each by more than any stated margin, and it's otherwise too close to tell if one is within that margin. Signs are counted likewise. A percentage is null where the mean size is within the margin. Agreement between methods doesn't show that they're right.", "quantities": [{"quantity": "adsorption energy, in eV", "methods_and_checks": ["Plane-wave PAW DFT, with one adsorbate in a periodic slab's cell. A learned potential proposed the poses, r²SCAN+rVV10 relaxed the best, and the other functionals took its lowest structure, which they relaxed again on metals and left as it was elsewhere, so another form may be lower in them. Each value is for the lowest structure found in which the adsorbate stays whole, counted from the clean slab and the free adsorbate, and is negative for binding. A member that reacted in every start, or in effect in its lowest structure, is missing. Reactions weren't searched for and no barrier was calculated, so a member with no remark on a lower product may be only metastable too. Members can also differ in their cell, as each one's coverage shows, and unlike surfaces in their slab's thickness and in how fully they're ended. The methods beyond DFT are single points on r²SCAN+rVV10's structures. The RPA takes the whole slab and PBEsol's orbitals, and rSE adds renormalised single excitations. A CCSD(T)-corrected value is RPA+rSE's on the slab, or failing that r²SCAN+rVV10's, plus CCSD(T)'s difference from it on a capped cluster."], "members": [{"member": "bare monoclinic HfO₂(001)", "note": "0.9 per nm²; C bonded to the surface's Hf at 2.43 Å; counted from a metastable form of the clean slab; counted from the monomer, though its vapour can be largely dimers; the search also met a lower product of a reaction, at -3.77 eV in r²SCAN+rVV10; in r²SCAN+rVV10 its class is unchecked against measurements; in RPA+rSE its class is unchecked against measurements", "RPA+rSE": -2.28, "RPA": -2.12, "r²SCAN+rVV10": -2.42, "rev-vdW-DF2": -1.98, "RPBE-D3": -1.86, "HSE06-D3": -2.51, "ωB97M-V": -2.43}, {"member": "fluorinated monoclinic HfO₂(001), with 7.6 bridging F per nm²", "note": "0.9 per nm²; C bonded to the surface's Hf at 2.45 Å; counted from a metastable form of the clean slab; counted from the monomer, though its vapour can be largely dimers; in r²SCAN+rVV10 its class is unchecked against measurements; in RPA+rSE its class is unchecked against measurements", "RPA+rSE": -1.68, "RPA": -1.53, "r²SCAN+rVV10": -1.77, "rev-vdW-DF2": -1.41, "RPBE-D3": -1.27, "HSE06-D3": -1.84, "ωB97M-V": -1.79}, {"member": "aminated monoclinic HfO₂(001), with 3.8 bridging NH₂ and 3.8 bridging OH per nm²", "note": "0.9 per nm²; Al bonded to the surface's O at 1.89 Å; counted from a metastable form of the clean slab; counted from the monomer, though its vapour can be largely dimers; in r²SCAN+rVV10 its class is unchecked against measurements; in RPA+rSE its class is unchecked against measurements", "RPA+rSE": -1.54, "RPA": -1.32, "r²SCAN+rVV10": -1.62, "rev-vdW-DF2": -1.3, "RPBE-D3": -1.33, "HSE06-D3": -1.73, "ωB97M-V": -1.66}, {"member": "hydroxylated monoclinic HfO₂(001), with 7.6 bridging OH per nm²", "note": "0.9 per nm²; Al bonded to the surface's O at 1.84 Å; counted from the monomer, though its vapour can be largely dimers; in r²SCAN+rVV10 its class is unchecked against measurements; in RPA+rSE its class is unchecked against measurements", "RPA+rSE": -1.72, "RPA": -1.49, "r²SCAN+rVV10": -1.81, "rev-vdW-DF2": -1.46, "RPBE-D3": -1.35, "HSE06-D3": -1.9, "ωB97M-V": -1.82}], "agreement": {"margin": 0.05, "all methods": {"on_each_member's_sign": {"agree": 4, "disagree": 0}, "on_each_pair's_order": {"agree": 3, "disagree": 1, "too_close_to_tell": 2}}, "RPA against RPA+rSE": {"on_each_member's_sign": {"agree": 4, "disagree": 0}, "on_each_pair's_order": {"agree": 5, "disagree": 0, "too_close_to_tell": 1}, "mean_difference": 0.19, "mean_absolute_difference_as_percent_of_the_mean_size": 10.5, "mean_absolute_difference_in_changes_between_members_as_percent_of_their_mean_size": 13.3}, "r²SCAN+rVV10 against RPA+rSE": {"on_each_member's_sign": {"agree": 4, "disagree": 0}, "on_each_pair's_order": {"agree": 5, "disagree": 0, "too_close_to_tell": 1}, "mean_difference": -0.1, "mean_absolute_difference_as_percent_of_the_mean_size": 5.5, "mean_absolute_difference_in_changes_between_members_as_percent_of_their_mean_size": 8.0}, "rev-vdW-DF2 against RPA+rSE": {"on_each_member's_sign": {"agree": 4, "disagree": 0}, "on_each_pair's_order": {"agree": 5, "disagree": 0, "too_close_to_tell": 1}, "mean_difference": 0.267, "mean_absolute_difference_as_percent_of_the_mean_size": 14.8, "mean_absolute_difference_in_changes_between_members_as_percent_of_their_mean_size": 8.4}, "RPBE-D3 against RPA+rSE": {"on_each_member's_sign": {"agree": 4, "disagree": 0}, "on_each_pair's_order": {"agree": 3, "disagree": 1, "too_close_to_tell": 2}, "mean_difference": 0.352, "mean_absolute_difference_as_percent_of_the_mean_size": 19.5, "mean_absolute_difference_in_changes_between_members_as_percent_of_their_mean_size": 29.6}, "HSE06-D3 against RPA+rSE": {"on_each_member's_sign": {"agree": 4, "disagree": 0}, "on_each_pair's_order": {"agree": 5, "disagree": 0, "too_close_to_tell": 1}, "mean_difference": -0.19, "mean_absolute_difference_as_percent_of_the_mean_size": 10.5, "mean_absolute_difference_in_changes_between_members_as_percent_of_their_mean_size": 9.7}, "ωB97M-V against RPA+rSE": {"on_each_member's_sign": {"agree": 4, "disagree": 0}, "on_each_pair's_order": {"agree": 5, "disagree": 0, "too_close_to_tell": 1}, "mean_difference": -0.12, "mean_absolute_difference_as_percent_of_the_mean_size": 6.6, "mean_absolute_difference_in_changes_between_members_as_percent_of_their_mean_size": 7.1}}}]}